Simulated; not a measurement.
{"material": "Pm-3m SrZrO₃(110) on Fm-3m Na₂Te(110)", "family": "junctions of semiconductors and insulators", "design": {"substrate": "Na2Te", "film": "SrZrO3 Pm-3m", "fit": 1}, "method": "One abrupt interface between two stoichiometric slabs in vacuum, at 0 K, with the film strained to the substrate. Indices are on the axes of each space group's standard setting. Each crystal was relaxed beforehand in r²SCAN+rVV10 in VASP. The learned potential PET-MAD ranked its faces and endings, and with D3 chose the arrangement, and but for magnetic metals and some other magnets set the film's thinning and inner displacements and each slab's far face, which DFT holds as they are. r²SCAN+rVV10 in our DFT code (PAW, 480 eV, dipole correction) relaxed up to 6 Å on each side of the interface, and the same atoms of each slab alone, for up to three pairs of endings. The values are those of the pair with the highest work of separation less the cost of its two cuts, which is the potential's less what the bare slabs gain in DFT. Band edges are those of the unstrained bulk crystals in HSE06, plus any spin–orbit shift from r²SCAN in VASP, lined up by the atoms' potentials in each slab's middle, and followed to the interface along any field there.", "check_against_measurements": {"summary": "The valence offsets were compared with published measurements on 103 pairs, whatever face was measured, and the conduction offsets on 40, many of them derived from measured gaps. They were 0.91 and 0.93 eV off (root mean square). Half of the valence offsets were within 0.38 eV, but 19 missed by over 1 eV, and the worst by 3.9 eV. Sorted afterwards, those with a face that is said to be made neutral by a partly filled plane, or with a warning of a field, did no better than predicting no change, and those with a gap of over 6 eV were about 1.2 eV off. The work and the dipole are unchecked. About a fifth of the library was added after this comparison: most of its magnets, ordered alloys and semimetals, every crystal of over 24 atoms, and those with Pr, Nd or a noble gas.", "properties": {"valence offset": {"bar": "missed, with a mean error in a change of 0.92 eV, against a bar of 0.35 and 1.76 for predicting no change", "least_change_taken_as_resolved": "0.95 eV"}, "conduction offset": {"bar": "missed, with a mean error in a change of 0.70 eV, against a bar of 0.35 and 1.42 for predicting no change", "least_change_taken_as_resolved": "0.95 eV"}}}, "known_limit": "Our DFT code often warns that a k-mesh, which is shifted off Γ, lacks the crystal's symmetry. For 107 bulk crystals with that warning, the HSE06 gaps were within 0.1 eV of VASP's. Its effect on the slabs is untested.", "warnings": ["Nothing tests how far the two crystals would react in time, or whether this interface could be grown. Other faces, endings or oxygen contents can give very different values."], "caution": "Some of these results are doubtful; see the notes after them.", "substrate": {"formula": "Na2Te", "space_group": "Fm-3m", "lattice_lengths_A": [7.223, 7.223, 7.223], "face": "(110)", "cells_in_the_ending": 1, "outer_planes_before_relaxing": "Na₂Te, Na₂Te at 2.6 Å", "on_the_relaxed_bare_face": "each element's outermost atom lies at a depth of 0.0 Å for Te and 0.1 Å for Na", "hse06_gap_eV": 2.72, "r2scan_rvv10_gap_without_spin_orbit_coupling_eV": 2.66, "spin_orbit_coupling_included": true, "bare_ionisation_energy_eV": 5.1, "bare_electron_affinity_eV": 2.38}, "film": {"formula": "SrZrO3", "space_group": "Pm-3m", "lattice_lengths_A": [4.14, 4.14, 4.14], "face": "(110)", "cells_in_the_ending": 1, "outer_planes_before_relaxing": "O, SrZrO at 1.5 Å, O₂ at 2.9 Å (the cut goes through a plane of O₂, and leaves it partly filled, with O)", "on_the_relaxed_bare_face": "each element's outermost atom lies at a depth of 0.0 Å for O, 0.9 Å for Sr and 0.9 Å for Zr", "note": "The lattice lengths are the unstrained crystal's, and the bare levels the strained film's.", "hse06_gap_eV": 4.85, "r2scan_rvv10_gap_without_spin_orbit_coupling_eV": 3.9, "spin_orbit_coupling_included": true, "bare_ionisation_energy_eV": 7.01, "bare_electron_affinity_eV": 2.16}, "fit": "3 cells of SrZrO₃(110) on 2 of Na₂Te(110), with [1-11] along [001], in 73.8 Å² and 153 atoms; the film is strained by +0.7% and +0.7% in the plane and −0.4% along its normal", "values": {"valence_offset_eV": -1.41, "conduction_offset_eV": 0.72, "work_of_separation_J_per_m2": 0.89, "shortest_distance_across_A": 2.19, "interface_dipole_eV": 0.5, "alignment": "straddling (type I), with the lower conduction edge in Na₂Te and the higher valence edge in Na₂Te"}, "standard_errors": {}, "definitions": {"valence_offset_eV": "The film's valence edge less the substrate's.", "conduction_offset_eV": "The film's conduction edge less the substrate's.", "work_of_separation_J_per_m2": "The energy to part the interface into two relaxed slabs, with the film still strained.", "shortest_distance_across_A": "The shortest distance between an atom of the substrate and one of the film.", "interface_dipole_eV": "How far joining raises the film's levels against the substrate's, from where a common vacuum level puts them."}, "search": ["the learned potential PET-MAD, with D3's dispersion, relaxed 32 placings, and has a work of separation of 0.94 J/m² for this one", "Na₂Te ends, before relaxing and in one cell of its face, in Na₂Te, Na₂Te at 2.6 Å", "SrZrO₃ ends, before relaxing and in one cell of its face, in O, SrZrO at 1.5 Å, O₂ at 2.9 Å (the cut goes through a plane of O₂, and leaves it partly filled, with O)"], "other_endings": [], "bonding": "shortest distance across 2.19 Å (O–Na, the film's atom first); contacts within 1.17 times their covalent radii and 0.7 Å of both atoms' shortest: O–Na 8.1 per nm² at 2.19–2.58 Å, Zr–Te 2.7 per nm² at 3.23–3.49 Å, Sr–Te 4.1 per nm² at 3.39–3.55 Å", "structure": {"cell_A": [[0.0, 7.223, 0.0], [-10.216, 0.0, 0.0], [0.0, 0.0, 53.76]], "symbols": "Na Na Te Na Na Te Na Na Te Na Na Te Na Na Te Na Na Te Na Na Te Na Na Te Na Na Te Na Na Te Na Na Te Na Na Te Na Na Te Na Na Te Na Na Te Na Na Te O Sr Zr O O O Sr Zr O O O Sr Zr O O O Sr Zr O O O Sr Zr O O O Sr Zr O O O Sr Zr O O O Sr Zr O O O Sr Zr O O O Sr Zr O O O Sr Zr O O O Sr Zr O O O Sr Zr O O O Sr Zr O O O Sr Zr O O O Sr Zr O O O Sr Zr O O O Sr Zr O O O Sr Zr O O O Sr Zr O O O Sr Zr O O", "substrate_atoms": 48, "positions_from_the_learned_potential_A": [[-5.1, 5.24, 7.42], [-5.1, 1.99, 7.42], [-2.54, 3.61, 7.35], [-2.55, 1.82, 9.86], [-2.56, 5.4, 9.86], [-5.11, 0.0, 9.79], [-5.11, 5.42, 12.4], [-5.11, 1.81, 12.4], [-2.55, 3.61, 12.4], [-2.55, 1.81, 14.96], [-2.55, 5.42, 14.96], [-5.11, 0.0, 14.96], [-5.11, 5.42, 17.51], [-5.11, 1.81, 17.51], [-2.55, 3.61, 17.51], [-2.55, 1.81, 20.06], [-2.55, 5.42, 20.06], [-5.11, 0.0, 20.06], [-5.15, 5.34, 22.58], [-5.14, 1.72, 22.58], [-2.55, 3.66, 22.54], [-2.44, 6.01, 24.77], [-2.88, 2.73, 25.33], [-5.23, 7.08, 25.11], [-10.21, 5.24, 7.42], [-10.21, 1.99, 7.42], [-7.65, 3.61, 7.35], [-7.66, 1.82, 9.86], [-7.66, 5.4, 9.86], [-0.0, 0.0, 9.79], [0.0, 5.42, 12.4], [0.0, 1.81, 12.4], [-7.66, 3.61, 12.4], [-7.66, 1.81, 14.96], [-7.66, 5.42, 14.96], [0.0, 0.0, 14.96], [0.0, 5.42, 17.51], [0.0, 1.81, 17.51], [-7.66, 3.61, 17.51], [-7.66, 1.81, 20.06], [-7.66, 5.42, 20.06], [0.0, 0.0, 20.06], [-10.18, 5.25, 22.38], [-0.0, 1.77, 22.81], [-7.68, 3.56, 22.64], [-7.07, 2.25, 25.51], [-7.82, 5.49, 25.03], [-10.19, 0.48, 25.74], [-7.27, 4.72, 46.41], [-8.3, 6.88, 45.55], [-8.24, 3.34, 45.49], [-6.8, 1.77, 45.65], [-9.4, 1.7, 44.36], [-7.74, 4.06, 43.74], [-6.57, 2.1, 42.48], [-10.05, 0.79, 42.67], [-8.42, 6.7, 42.63], [-7.51, 4.38, 41.16], [-9.21, 1.97, 41.16], [-8.36, 6.78, 39.71], [-8.36, 3.17, 39.71], [-6.66, 1.97, 39.71], [-9.21, 1.97, 38.25], [-7.51, 4.38, 38.25], [-6.66, 1.97, 36.79], [-10.06, 0.76, 36.79], [-8.36, 6.78, 36.79], [-7.51, 4.38, 35.33], [-9.21, 1.97, 35.33], [-8.36, 6.78, 33.88], [-8.36, 3.17, 33.88], [-6.66, 1.97, 33.88], [-9.21, 1.97, 32.42], [-7.51, 4.38, 32.42], [-6.68, 2.02, 31.14], [-10.08, 0.76, 30.93], [-8.27, 6.86, 30.99], [-7.71, 4.17, 29.78], [-9.38, 1.75, 29.29], [-8.28, 6.81, 28.33], [-8.33, 3.23, 28.16], [-6.89, 1.66, 27.99], [-7.32, 4.27, 26.82], [-0.46, 7.13, 46.41], [-1.49, 2.06, 45.55], [-1.43, 5.75, 45.49], [-10.2, 4.18, 45.65], [-2.59, 4.11, 44.36], [-0.92, 6.46, 43.74], [-9.97, 4.51, 42.48], [-3.24, 3.2, 42.67], [-1.61, 1.89, 42.63], [-0.7, 6.78, 41.16], [-2.4, 4.38, 41.16], [-1.55, 1.97, 39.71], [-1.55, 5.58, 39.71], [-10.06, 4.38, 39.71], [-2.4, 4.38, 38.25], [-0.7, 6.78, 38.25], [-10.06, 4.38, 36.79], [-3.25, 3.17, 36.79], [-1.55, 1.97, 36.79], [-0.7, 6.78, 35.33], [-2.4, 4.38, 35.33], [-1.55, 1.97, 33.88], [-1.55, 5.58, 33.88], [-10.06, 4.38, 33.88], [-2.4, 4.38, 32.42], [-0.7, 6.78, 32.42], [-10.02, 4.5, 31.01], [-3.33, 3.19, 30.97], [-1.65, 1.88, 30.84], [-0.5, 6.52, 29.59], [-2.57, 4.31, 29.39], [-1.6, 2.07, 28.25], [-1.61, 5.51, 28.05], [-10.17, 4.18, 28.13], [-2.48, 4.71, 26.52], [-3.86, 2.31, 46.41], [-4.89, 4.47, 45.55], [-4.84, 0.93, 45.49], [-3.39, 6.59, 45.65], [-5.99, 6.52, 44.36], [-4.33, 1.65, 43.74], [-3.16, 6.92, 42.48], [-6.64, 5.61, 42.67], [-5.01, 4.3, 42.63], [-4.1, 1.97, 41.16], [-5.81, 6.78, 41.16], [-4.96, 4.38, 39.71], [-4.96, 0.76, 39.71], [-3.25, 6.78, 39.71], [-5.81, 6.78, 38.25], [-4.1, 1.97, 38.25], [-3.25, 6.78, 36.79], [-6.66, 5.58, 36.79], [-4.96, 4.38, 36.79], [-4.1, 1.97, 35.33], [-5.81, 6.78, 35.33], [-4.96, 4.38, 33.88], [-4.96, 0.76, 33.88], [-3.25, 6.78, 33.88], [-5.81, 6.78, 32.42], [-4.1, 1.97, 32.42], [-3.29, 6.85, 30.95], [-6.6, 5.58, 30.95], [-4.96, 4.4, 31.2], [-4.5, 1.78, 29.88], [-5.88, 6.42, 29.2], [-4.82, 4.64, 27.58], [-4.9, 0.95, 28.1], [-3.12, 6.99, 28.36], [-3.96, 2.38, 27.22]], "relaxed_positions_A": [[-5.1, 5.24, 7.42], [-5.1, 1.99, 7.42], [-2.54, 3.61, 7.35], [-2.55, 1.82, 9.86], [-2.56, 5.4, 9.86], [-5.11, 0.0, 9.79], [-5.11, 5.42, 12.4], [-5.11, 1.81, 12.4], [-2.55, 3.61, 12.4], [-2.55, 1.81, 14.96], [-2.55, 5.42, 14.96], [-5.11, 0.0, 14.96], [-5.11, 5.42, 17.51], [-5.11, 1.81, 17.51], [-2.55, 3.61, 17.51], [-2.55, 1.81, 20.06], [-2.55, 5.42, 20.06], [-5.11, 0.0, 20.06], [-5.18, 5.34, 22.57], [-5.11, 1.72, 22.63], [-2.55, 3.65, 22.53], [-2.5, 5.93, 24.8], [-2.87, 2.68, 25.33], [-5.27, 7.05, 25.11], [-10.21, 5.24, 7.42], [-10.21, 1.99, 7.42], [-7.65, 3.61, 7.35], [-7.66, 1.82, 9.86], [-7.66, 5.4, 9.86], [-0.0, 0.0, 9.79], [0.0, 5.42, 12.4], [0.0, 1.81, 12.4], [-7.66, 3.61, 12.4], [-7.66, 1.81, 14.96], [-7.66, 5.42, 14.96], [0.0, 0.0, 14.96], [0.0, 5.42, 17.51], [0.0, 1.81, 17.51], [-7.66, 3.61, 17.51], [-7.66, 1.81, 20.06], [-7.66, 5.42, 20.06], [0.0, 0.0, 20.06], [-10.19, 5.31, 22.47], [-0.0, 1.76, 22.85], [-7.69, 3.55, 22.63], [-7.0, 2.28, 25.55], [-7.88, 5.47, 25.08], [-10.26, 0.38, 25.71], [-7.25, 4.73, 46.42], [-8.28, 6.9, 45.57], [-8.22, 3.36, 45.5], [-6.78, 1.79, 45.67], [-9.38, 1.72, 44.37], [-7.72, 4.07, 43.75], [-6.55, 2.12, 42.49], [-10.03, 0.81, 42.69], [-8.4, 6.72, 42.65], [-7.49, 4.39, 41.18], [-9.19, 1.98, 41.18], [-8.34, 6.8, 39.72], [-8.34, 3.19, 39.72], [-6.64, 1.98, 39.72], [-9.19, 1.98, 38.27], [-7.49, 4.39, 38.27], [-6.64, 1.98, 36.81], [-10.04, 0.78, 36.81], [-8.34, 6.8, 36.81], [-7.49, 4.39, 35.35], [-9.19, 1.98, 35.35], [-8.34, 6.8, 33.89], [-8.34, 3.19, 33.89], [-6.64, 1.98, 33.89], [-9.19, 1.98, 32.44], [-7.49, 4.39, 32.44], [-6.63, 2.06, 31.16], [-10.06, 0.77, 30.94], [-8.25, 6.88, 30.98], [-7.7, 4.16, 29.81], [-9.41, 1.73, 29.25], [-8.27, 6.8, 28.34], [-8.32, 3.24, 28.2], [-6.89, 1.65, 28.04], [-7.32, 4.26, 26.84], [-0.44, 7.14, 46.42], [-1.47, 2.08, 45.57], [-1.41, 5.76, 45.5], [-10.18, 4.19, 45.67], [-2.57, 4.13, 44.37], [-0.91, 6.48, 43.75], [-9.95, 4.53, 42.49], [-3.22, 3.22, 42.69], [-1.59, 1.91, 42.65], [-0.68, 6.8, 41.18], [-2.38, 4.39, 41.18], [-1.53, 1.98, 39.72], [-1.53, 5.6, 39.72], [-10.04, 4.39, 39.72], [-2.38, 4.39, 38.27], [-0.68, 6.8, 38.27], [-10.04, 4.39, 36.81], [-3.23, 3.19, 36.81], [-1.53, 1.98, 36.81], [-0.68, 6.8, 35.35], [-2.38, 4.39, 35.35], [-1.53, 1.98, 33.89], [-1.53, 5.6, 33.89], [-10.04, 4.39, 33.89], [-2.38, 4.39, 32.44], [-0.68, 6.8, 32.44], [-10.03, 4.51, 31.04], [-3.31, 3.21, 30.99], [-1.62, 1.91, 30.87], [-0.56, 6.54, 29.64], [-2.56, 4.3, 29.39], [-1.62, 2.12, 28.24], [-1.6, 5.53, 28.05], [-10.14, 4.23, 28.16], [-2.45, 4.62, 26.56], [-3.84, 2.33, 46.42], [-4.87, 4.49, 45.57], [-4.82, 0.95, 45.5], [-3.37, 6.6, 45.67], [-5.98, 6.54, 44.37], [-4.31, 1.66, 43.75], [-3.14, 6.94, 42.49], [-6.62, 5.62, 42.69], [-4.99, 4.31, 42.65], [-4.09, 1.98, 41.18], [-5.79, 6.8, 41.18], [-4.94, 4.39, 39.72], [-4.94, 0.78, 39.72], [-3.23, 6.8, 39.72], [-5.79, 6.8, 38.27], [-4.09, 1.98, 38.27], [-3.23, 6.8, 36.81], [-6.64, 5.6, 36.81], [-4.94, 4.39, 36.81], [-4.09, 1.98, 35.35], [-5.79, 6.8, 35.35], [-4.94, 4.39, 33.89], [-4.94, 0.78, 33.89], [-3.23, 6.8, 33.89], [-5.79, 6.8, 32.44], [-4.09, 1.98, 32.44], [-3.19, 6.88, 30.96], [-6.58, 5.6, 30.96], [-4.96, 4.39, 31.2], [-4.46, 1.78, 29.88], [-5.88, 6.41, 29.19], [-4.81, 4.6, 27.63], [-4.9, 0.93, 28.13], [-3.12, 6.97, 28.34], [-3.99, 2.35, 27.19]], "largest_force_eV_per_A": 0.061}, "notes_on_the_results": {"warnings": ["SrZrO₃'s bare levels, and so the dipole, are those of its partly filled plane, and may be far from a real surface's. So may the line-up, where the crystals hardly bond.", "The joined cell has rearranged, moving an atom of Na in Na₂Te by 3.1 Å and an atom of O in SrZrO₃ by 2.8 Å, and another search could end elsewhere."]}, "run_times": ["structure search with the learned potential PET-MAD and D3 (153 atoms): 619 s on 16 vCPUs (AMD EPYC).", "r²SCAN+rVV10 potentials and edges of a bulk crystal in our DFT code, 2 runs (3 to 5 atoms): 4 to 5 s each on 16 vCPUs (AMD EPYC).", "HSE06 band edges of a bulk crystal in our DFT code, 2 runs (3 to 5 atoms): 6 to 7 s each on 16 vCPUs (AMD EPYC).", "r²SCAN+rVV10 relaxation of a slab in our DFT code, 3 runs (48 to 153 atoms): 24 to 239 s each on 16 vCPUs (AMD EPYC).", "r²SCAN+rVV10 single point of a slab in our DFT code, 3 runs (48 to 153 atoms): 20 to 220 s each on 16 vCPUs (AMD EPYC)."]}